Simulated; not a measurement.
{"formula": "Ta2NiTe5", "space_group": "Cmcm", "property": "orbital make-up of the electronic states", "method": {"name": "r²SCAN+rVV10, with Löwdin's projections of the states", "program": "our DFT code", "known_error": "In our tests on 61 crystals, our DFT code and VASP agreed within 0.05 eV on a centre and 1 point on a share nine times in ten, but another choice of orbitals often changes a share by 10 to 60% of itself, and typically moves a centre by 0.1 eV, or by 0.3 for an early metal's d and 0.7 for a metal's p."}, "notes": ["Our DFT code projects the states on free atoms' orbitals, made orthogonal by Löwdin's method, and our own script averages over energy, so counts and shares are approximate.", "A shell's centre is the mean energy of the middle 80% of its filled states, over all its element's atoms, and its marks are the means around their 10% and 90% points. Its count includes its share of the bonds, so a formally empty shell has one too.", "Energies are from the Fermi level, and states are counted down to −12 eV, or −17 for Ta 5d, Te 5s and Te 5p. A shell may have gaps between its marks, so its centre is a mean and needn't be a level. Weight in a distant band can pull a mark far out, and the centre too.", "Densities of states are of both spins, and are converged to about 5%, except beside narrow peaks and in dips. Those at the Fermi level are averaged over about 0.1 eV, so beside a steep edge they take in its tail.", "The rest of the states lies in shells that aren't named, such as most elements' outer s, or in no orbital, as between the atoms. Most metals' empty p shells aren't projected on, so their neighbours' counts and shares take in part of that weight.", "These states are calculated without spin–orbit coupling, which would split Ta 5d and Te 5p."], "structure": {"cell": {"a": 3.645, "b": 14.147, "c": 16.678}, "sites": [["Ni", "4c", 0, 0.2069, 0.25], ["Ta", "8f", 0, 0.2776, 0.6145], ["Te", "4c", 0, 0.8308, 0.25], ["Te", "8f", 0, 0.0815, 0.1436], ["Te", "8f", 0, 0.3531, 0.0465]], "relaxed_in": "r²SCAN+rVV10", "starting_structure": "a guess, made by putting other elements into another crystal's structure, and relaxing or resizing it with learned potentials"}, "values": {"filled_shells": {"Ni 3d": {"electrons_per_atom": 8.9, "centre_eV": -2.12, "lower_mark_eV": -3.7, "upper_mark_eV": -0.9}, "Ta 5d": {"electrons_per_atom": 4.0, "centre_eV": -2.89, "lower_mark_eV": null, "upper_mark_eV": -0.8}, "Te 5s": {"electrons_per_atom": 1.8, "centre_eV": -11.57, "lower_mark_eV": -12.6, "upper_mark_eV": -7.4}, "Te 5p": {"electrons_per_atom": 4.2, "centre_eV": -3.24, "lower_mark_eV": -5.4, "upper_mark_eV": -1.1}}, "states_at_the_fermi_level_per_eV_per_atom": 0.22, "mean_states_per_eV_per_atom_in_ranges_from_the_fermi_level": {"−1.5 to 0 eV": 0.66, "−0.3 to 0 eV": 0.25, "0 to 0.3 eV": 0.18, "0 to 1.5 eV": 0.55}, "shares_at_the_fermi_level_percent": {"Ta 5d": 51, "Te 5p": 30, "Ni 3d": 14, "Te 5s": 1, "the rest": 4}, "states_at_the_fermi_level_per_eV_per_atom_of_its_element": {"Ni 3d": 0.23, "Ta 5d": 0.44, "Te 5s": 0.005, "Te 5p": 0.1}}, "ground_state": {"method": "r²SCAN+rVV10", "program": "our DFT code", "energy_above_hull_meV_per_atom": 0, "magnetic_order": "none"}, "notes_on_the_results": {"notes": ["Part of Ta 5d lies far down, among the s bands, which pull its lower mark down to −7.5 eV, so that isn't given as a value.", "Within 1.5 eV of the Fermi level the density of states, per eV and atom and averaged over about 0.1 eV, is highest (1.10) at −1.25 eV. Within 1.5 eV of the Fermi level it is lowest (0.16) at +0.20 eV."]}, "run_times": {"this_property": ["Our DFT code, r²SCAN+rVV10 single point with density of states (16 atoms, 300 k-points, 1,444-point k-mesh for the density of states): 2.3 min on 16 vCPUs (AMD EPYC)."]}}